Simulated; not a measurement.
{"film": "amorphous In–Ga–Zn oxide (In:Ga:Zn = 2:3:1)", "defect": "one H in an oxygen vacancy", "series": "Single H atoms in oxygen vacancies in amorphous In–Ga–Zn oxide (In:Ga:Zn = 2:3:1), from site to site", "method": "Plane-wave PAW DFT in our DFT code, at the one k-point (¼, ¼, ¼) and at the film's own fixed lattice. r²SCAN found the structures, with the middle of a smooth cutoff at 330 eV in the searches and then at 540 eV. HSE06, DD-PBE0 and HISS are single points at those structures, at 510 eV. DD-PBE0 has 1/ε∞ = 0.282 of exact exchange, by the film's calculated ε∞, and HISS is a double range-separated hybrid. An even number of electrons was relaxed without spin, and then tested for a lower magnetic state in r²SCAN, but in the hybrids only at saddles with a narrow gap. \"HSE06, relaxed\" is no single point, but has each structure converged again in HSE06. At each charge DFT relaxed starting structures about the site, and for a full shell that stayed there a learned potential proposed more. The lowest form at the site was taken, which needn't be the lowest in the cell. Where hops were searched, it then settled, step by step, into any lower minimum that it reaches with its electrons kept, either over less than 0.2 eV or, if that minimum is no hop away, by a way no higher than its lowest hop. Values are for the settled form unless they say otherwise. Only forms with the H on metal were searched, and a hydroxyl beside trapped electrons may lie lower. Further electrons count as the defect's if a metal within 4.2 Å of the H has a good share of them, so their trap may be a new bond beside it. Some starts at −1 moved metals or an O by 1 to 3 Å to make room for one, and how fast such a form arises is unknown. The learned potential followed up only the first round of those starts, and only where that gave a new or lower form. A hop moves an O or H by over 1.5 Å to another site, or changes what an H is bonded to. It keeps any trapped electrons at every minimum and saddle on its way, and in r²SCAN has a barrier back of at least 0.15 eV. Its barrier is r²SCAN's highest saddle over the start, with no zero-point energy or correction for images. Where it has several, those within 0.1 eV of that one were tested too, and some lower ones, as where its prefactor is large. Its rate adds the waiting time over any of them that lengthens the wait by a quarter or more in some method. An untested one may still be the slowest. A rate is along that one way, and counts no time in any minimum but the start. A hop's end may fall further. A single hop may be undone, so these aren't the activation energies of diffusion. Climbing-image nudged elastic bands (NEBs) ran towards the likeliest neighbouring minima. A saddle was sought at each hump, and any that converged was relaxed down both sides, until saddles, or NEBs with no hump, joined the two ends, or a few rounds had run. The lowest hops found are given, with each sort of end in turn. Rates are from harmonic transition-state theory with quantum modes and no thermal expansion, times Skodje and Truhlar's tunnelling factor for a parabolic barrier. A prefactor is one saddle's rate divided by exp(−barrier/kT), so it includes the zero-point energy, which the barrier leaves out. Every method's rate has r²SCAN's prefactor, in which any other mode within 15 cm⁻¹ of zero counts as 15. The modes are the whole cell's, at the lower cutoff. Structures and charges are r²SCAN's. In, Ga and Zn count as bonded to O within 2.65, 2.35 and 2.5 Å, and to H within 2.45, 2.2 and 2.25. A bond to O is broken or made if it passes that by 0.15 Å on both sides. Coordinates are in Å from the O, the vacant site, the H or the middle of two H.", "film's_making": "The film is modelled by 8 cubic, periodic and stoichiometric cells of 174 atoms, with no surface and no hydrogen of their own. A learned potential cooled each from a melt, at 10 K/ps from 1,900 to 700 K, at no pressure. r²SCAN relaxed the cells to zero pressure, though a cube keeps a shear stress of about 1 GPa, and aged them: it put a vacancy (neutral, and +2) or a proton at each O, or a hydride beside each metal atom, relaxed, undid that and relaxed again, and kept any form that was over 0.04 eV lower with no O–O or metal–metal bond. A wider search can still find lower ones. A sputtered or ALD film isn't made so, and its structure may differ.", "known_errors": "At 34 sites r²SCAN's search was repeated with twice the effort and another seed. Of their 50 lowest barriers, 37 stayed within 0.05 eV. The rest moved by a median of 24%, and three several-fold, mostly as the defect began in another form. At the full cutoff and with opposite finite differences, 12 hops' r²SCAN prefactors moved by 0.08 of a decade (root mean square; 20%), but the harmonic approximation itself wasn't tested. Converged again in cells eight times as large, in r²SCAN at the lower cutoff, 61 barriers moved by 0.10 eV (root mean square; 12% of their mean), and most where the defect rearranges the film widely. Nine more had saddles whose filled level lay over r²SCAN's conduction edge or within 0.3 eV of it, and at least four of those ionised. Even with their electrons kept at the defect, the nine fell by 25% on average (17% in HSE06 at those structures), and two by over 75%. At the same structures, 31 r²SCAN barriers differed in VASP by 0.05 eV (root mean square; 6%). Against the RPA at the same structures, 36 barriers of defects with H were on average 12% lower in r²SCAN, and 7 to 8% in HSE06 and DD-PBE0, while HISS's scattered by 12%. For 24 of bare vacancies, the root mean square difference was 5% in HSE06 and DD-PBE0, 10% in r²SCAN and 14% in HISS.", "lab_check": "We found no measured barrier or rate that is known to be this defect's, so these values are unchecked. Models of films' anneals and transistors' drift that were built on like calculations have missed their tests against measurements.", "cell": {"atoms": "In24 Ga36 Zn12 O102", "side_Å": 12.95, "film's_density_g/cm³": 5.81}, "site": "cell 5, site 104 (In2Ga2), an O that was chosen at random, apart from its cell's others", "charges": [{"charge": "+1", "start": {"vacant_O_site_in_the_perfect_film": {"its_metals_(and_how_many_O_each_has)": "Ga at 1.87 Å (4 O), Ga at 2.04 Å (5 O), In at 2.26 Å (6 O), In at 2.41 Å (5 O)", "Bader_charge_e": -1.32, "electron's_potential_energy_over_the_mean_at_O_eV": -0.18}, "hydrogen_is": "H on metal", "hydrogen": [{"nearest_O_Å": 2.846, "its_metals": "Ga at 1.62 Å (3 O), In at 2.42 Å (5 O)", "Bader_charge_e": -0.48}]}, "search": "36 relaxations at neighbouring places, 21 NEBs and 24 saddles", "hops": [{"hop": "from H on metal to a hydroxyl", "saddles_on_the_way": 1, "H_moves_Å": [2.7], "film's_change": {"furthest_move": "O by 0.41 Å"}, "saddle": {"its_unstable_mode_moves_most": "H", "hydrogen": [{"nearest_O_Å": 1.424, "next_O_Å": 2.54, "between_those_O_Å": 2.97, "nearest_O's_metals": "Ga at 1.96 Å (5 O), Zn at 2.05 Å (4 O), In at 2.20 Å (6 O)", "its_metals": "Ga at 1.86 Å (3 O)", "Bader_charge_e": 0.0}], "atoms_within_3.5_Å_of_the_moving_H_xyz": "H 0.00 0.00 0.00; O -0.41 -1.12 -0.77; Ga 1.39 0.84 0.90; Ga -1.15 -1.71 0.95; O -1.07 1.64 -1.62; O 2.50 -0.50 0.15; In -2.01 1.63 0.30; O -2.64 -0.40 0.47; In 1.50 -2.23 -0.65; O 0.52 -2.51 1.23; O 1.92 2.47 0.16; Zn -0.71 -1.57 -2.75; O 1.60 0.87 -2.83; In 0.48 3.15 -1.15; O -1.65 -1.28 2.77", "imaginary_wavenumber_cm⁻¹": 1349}, "end": {"hydrogen_is": "a hydroxyl", "hydrogen": [{"nearest_O_Å": 0.986, "next_O_Å": 1.87, "between_those_O_Å": 2.84, "nearest_O's_metals": "Ga at 2.14 Å (5 O), Zn at 2.22 Å (5 O), In at 2.30 Å (6 O)", "Bader_charge_e": 0.61}], "trapped_electrons": {"of_the_highest_filled_level": "Ga with 3 O has 28% (and gains 0.78 e), In with 5 O has 11% (and gains 0.32 e)", "closest_of_those_metals": "Ga–In at 3.25 Å, against 3.67 in the perfect film"}}, "end_over_the_start_eV": {"r²SCAN": -0.07, "HSE06": -0.1, "DD-PBE0": -0.04, "HISS": 0.17, "HSE06, relaxed": -0.11}, "barrier_eV": {"r²SCAN": 1.41, "HSE06": 1.47, "DD-PBE0": 1.54, "HISS": 1.77, "HSE06, relaxed": 1.49}, "barrier's_range_across_methods": {"eV": 0.37, "percent_of_their_mean": 24}, "repeats": [{"method": "r²SCAN in VASP 6.6.1, with its usual PAW potentials (In_d, Ga_d, Zn, O and H), at 600 eV and at the same k-point and structures. Where a filled level lies within 0.5 eV of the conduction edge, the lower of a singlet and a triplet is taken. A charged cell's PBEsol start warns of BRMIX, as it begins from neutral atoms.", "barrier_eV": 1.36}], "zero-point_change_eV": -0.08, "rates": {"100 °C": {"prefactor_THz": 250.0, "log10_of_the_rate_per_second": {"r²SCAN": -4.6, "HSE06": -5.5, "DD-PBE0": -6.4, "HISS": -9.5, "HSE06, relaxed": -5.7}, "range_in_decades": 4.9, "H's_rate_over_D's": 4.5}, "250 °C": {"prefactor_THz": 64.0, "log10_of_the_rate_per_second": {"r²SCAN": 0.3, "HSE06": -0.4, "DD-PBE0": -1.0, "HISS": -3.3, "HSE06, relaxed": -0.5}, "range_in_decades": 3.5, "H's_rate_over_D's": 2.2}, "400 °C": {"prefactor_THz": 40.0, "log10_of_the_rate_per_second": {"r²SCAN": 3.1, "HSE06": 2.6, "DD-PBE0": 2.1, "HISS": 0.3, "HSE06, relaxed": 2.5}, "range_in_decades": 2.7, "H's_rate_over_D's": 1.8}}}, {"hop": "from H on metal to a hydroxyl", "saddles_on_the_way": 1, "H_moves_Å": [2.5], "film's_change": {"furthest_move": "Zn by 0.53 Å", "move_over_0.5_Å": "1 Zn", "bonds_broken": "1 Zn–O", "bonds_made": "1 Zn–O"}, "saddle": {"its_unstable_mode_moves_most": "H", "hydrogen": [{"nearest_O_Å": 1.389, "next_O_Å": 2.41, "between_those_O_Å": 2.85, "nearest_O's_metals": "Ga at 1.93 Å (5 O), In at 2.17 Å (5 O), In at 2.27 Å (6 O)", "its_metals": "Ga at 1.75 Å (3 O), Ga at 2.18 Å (5 O)", "Bader_charge_e": 0.05}], "atoms_within_3.5_Å_of_the_moving_H_xyz": "H 0.00 0.00 0.00; O 0.00 -1.38 -0.14; Ga 0.86 1.47 -0.40; Ga -1.82 -1.01 -0.64; O 1.88 0.28 -1.47; O -2.28 -0.56 1.22; In 0.86 -1.46 -2.24; O 1.89 1.88 1.11; O -1.20 -1.02 -2.46; In 0.88 -2.72 1.32; O 2.68 -1.57 1.05; O -0.48 1.07 3.09; Ga 1.24 1.50 2.76; O -3.22 0.30 -1.11", "imaginary_wavenumber_cm⁻¹": 1283}, "end": {"hydrogen_is": "a hydroxyl", "hydrogen": [{"nearest_O_Å": 0.975, "next_O_Å": 2.04, "between_those_O_Å": 2.76, "nearest_O's_metals": "Ga at 2.03 Å (5 O), In at 2.17 Å (5 O), In at 2.42 Å (6 O)", "Bader_charge_e": 0.59}], "trapped_electrons": {"of_the_highest_filled_level": "Ga with 3 O has 29% (and gains 0.90 e), In with 5 O has 8% (and gains 0.22 e)", "closest_of_those_metals": "Ga–In at 3.28 Å, against 3.67 in the perfect film"}}, "end_over_the_start_eV": {"r²SCAN": 0.6, "HSE06": 0.57, "DD-PBE0": 0.62, "HISS": 0.84, "HSE06, relaxed": 0.55}, "barrier_eV": {"r²SCAN": 1.51, "HSE06": 1.61, "DD-PBE0": 1.68, "HISS": 1.9, "HSE06, relaxed": 1.62}, "barrier's_range_across_methods": {"eV": 0.39, "percent_of_their_mean": 23}, "zero-point_change_eV": -0.07, "rates": {"100 °C": {"prefactor_THz": 520.0, "log10_of_the_rate_per_second": {"r²SCAN": -5.7, "HSE06": -7.1, "DD-PBE0": -7.9, "HISS": -11.0, "HSE06, relaxed": -7.2}, "range_in_decades": 5.3, "H's_rate_over_D's": 3.5}, "250 °C": {"prefactor_THz": 170.0, "log10_of_the_rate_per_second": {"r²SCAN": -0.3, "HSE06": -1.3, "DD-PBE0": -1.9, "HISS": -4.1, "HSE06, relaxed": -1.4}, "range_in_decades": 3.8, "H's_rate_over_D's": 2.0}, "400 °C": {"prefactor_THz": 120.0, "log10_of_the_rate_per_second": {"r²SCAN": 2.8, "HSE06": 2.0, "DD-PBE0": 1.5, "HISS": -0.2, "HSE06, relaxed": 1.9}, "range_in_decades": 2.9, "H's_rate_over_D's": 1.7}}}, {"hop": "H moves among the metals", "saddles_on_the_way": 2, "H_moves_Å": [3.63], "film's_change": {"furthest_move": "Ga by 0.54 Å", "move_over_0.5_Å": "1 Ga"}, "saddle": {"its_unstable_mode_moves_most": "H", "hydrogen": [{"nearest_O_Å": 2.372, "its_metals": "Ga at 1.59 Å (3 O)", "Bader_charge_e": -0.43}], "atoms_within_3.5_Å_of_the_moving_H_xyz": "H 0.00 0.00 0.00; Ga 0.58 0.93 1.15; O -0.47 -1.77 -1.50; O 1.57 2.10 0.06; O -2.59 -0.46 0.07; In 0.50 -2.59 0.16; O -0.91 1.33 2.11; Ga 1.16 1.83 -1.65; O 2.35 -1.47 -0.09; O 1.88 0.08 2.17; Ga -2.12 -0.92 -1.77; O 1.54 0.34 -2.56; Ga -2.35 -1.62 1.49; O -1.29 -1.29 2.96", "imaginary_wavenumber_cm⁻¹": 146}, "end": {"hydrogen_is": "H on metal", "hydrogen": [{"nearest_O_Å": 2.484, "its_metals": "In at 1.79 Å (5 O)", "Bader_charge_e": -0.43}]}, "end_over_the_start_eV": {"r²SCAN": 2.4, "HSE06": 2.4, "DD-PBE0": 2.4, "HISS": 2.49, "HSE06, relaxed": 2.4}, "barrier_eV": {"r²SCAN": 2.62, "HSE06": 2.64, "DD-PBE0": 2.65, "HISS": 2.69, "HSE06, relaxed": 2.66}, "barrier's_range_across_methods": {"eV": 0.08, "percent_of_their_mean": 3}, "zero-point_change_eV": 0.01, "other_saddles_that_slow_it": [{"over_r²SCAN's_highest_eV": {"r²SCAN": -0.02, "HSE06": 0.0, "DD-PBE0": 0.01, "HISS": 0.08}, "imaginary_wavenumber_cm⁻¹": 67, "zero-point_change_eV": -0.02, "prefactor_THz": {"100 °C": 16.0, "250 °C": 16.0, "400 °C": 15.0}}], "rates": {"100 °C": {"prefactor_THz": 7.0, "log10_of_the_rate_per_second": {"r²SCAN": -22.6, "HSE06": -23.0, "DD-PBE0": -23.2, "HISS": -24.3, "HSE06, relaxed": -23.2}, "range_in_decades": 1.7, "H's_rate_over_D's": 1.0}, "250 °C": {"prefactor_THz": 8.6, "log10_of_the_rate_per_second": {"r²SCAN": -12.4, "HSE06": -12.7, "DD-PBE0": -12.9, "HISS": -13.6, "HSE06, relaxed": -12.8}, "range_in_decades": 1.2, "H's_rate_over_D's": 1.0}, "400 °C": {"prefactor_THz": 9.6, "log10_of_the_rate_per_second": {"r²SCAN": -6.8, "HSE06": -7.0, "DD-PBE0": -7.1, "HISS": -7.7, "HSE06, relaxed": -7.1}, "range_in_decades": 1.0, "H's_rate_over_D's": 1.0}}, "notes": ["Its rates, and H's over D's (in r²SCAN), count the other saddle given too, while the barrier and the prefactor beside them are those of r²SCAN's highest alone. A height over it is from single points at both saddles, as the search left them, with spin tested only at a narrow gap. Relaxed HSE06 takes HSE06's."]}]}], "note_on_the_runs": "A run of rough relaxations has up to four, with the time of all and the steps of the longest.", "run_times": ["rough r²SCAN relaxations of a search, in our DFT code, 9 runs (174 atoms): 381 to 1,921 s each on 4 vCPUs (AMD EPYC, Intel Xeon).", "rough r²SCAN bands, with their saddles and descents, in our DFT code, 21 runs (174 atoms): 227 to 5,455 s each on 4 vCPUs (AMD EPYC, Intel Xeon).", "r²SCAN saddle search and single point, in our DFT code, 3 runs (174 atoms): 222 to 309 s each on 8 vCPUs (AMD EPYC).", "single points in HSE06, DD-PBE0, HISS, with the search for lower states, in our DFT code, 6 runs (174 atoms): 43 to 59 s each on one H100.", "HSE06 saddle search and single point, in our DFT code, 3 runs (174 atoms): 30 to 35 s each on one H100.", "r²SCAN relaxation and single point, in our DFT code, 3 runs (174 atoms): 172 to 586 s each on 8 vCPUs (AMD EPYC, Intel Xeon).", "HSE06 relaxation and single point, in our DFT code, 3 runs (174 atoms): 25 to 32 s each on one H100.", "the whole cell's rough r²SCAN force constants, by finite differences, in our DFT code, 5 runs (174 atoms): 210 to 233 s each on one H100.", "single points in r²SCAN, HSE06, DD-PBE0, HISS, with the search for lower states, in our DFT code, 2 runs (174 atoms): 44 to 46 s each on one H100."]}